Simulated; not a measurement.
{"series": "Selective deposition: Mo(NtBu)₂(NMe₂)₂ [bis(tert-butylimido)bis(dimethylamido)molybdenum] on a layer of each inhibitor on amorphous Al₂O₃ with 7.2 OH per nm²", "what_changes": "the inhibitor", "about": "These values are gathered from the members' own records, and the series may have further members that aren't given here. A pair of members is compared in the methods that have both. The methods disagree on it if two put it in opposite orders, each by more than any stated margin, and it's otherwise too close to tell if one is within that margin. Signs are counted likewise. A percentage is null where the mean size is within the margin. Agreement between methods doesn't show that they're right.", "quantities": [{"quantity": "the whole precursor's adsorption energy on the full layer, in eV", "methods_and_checks": ["Plane-wave PAW DFT on slabs in the DFT code. Learned potentials proposed the structures, r²SCAN+rVV10 converged them, and any other method is a single point on those. Energies have no zero-point terms. Each member has the fastest of its searched reactions, by transition-state theory at 250 °C and 10 Pa, so the sort can change along the series. A product can fall back until its by-product leaves, or until a further step uses it up, which is assumed to take a second. An H atom that splits off an arriving molecule on a metal is assumed not to return. The layer is one packing in a small periodic cell, on an ideal slab, and a missing molecule repeats in every cell. A real layer has a range of gaps, and boundaries and dirt, and can spread aside to make room. A co-reactant can also change it, as by hydrolysing a silane's remaining ligands. So these numbers don't say whether a real film grows. No barrier in a layer has been checked against a measurement. Forty cases on layers were searched again, from another seed and with twice the effort. In r²SCAN+rVV10, 76 bound states moved by 0.06 eV on average (5% of the binding), and three were lower by 0.2 to 0.9 eV. 126 reactions' tops moved by 0.15 eV (13% of their mean distance from the gas's level): 12 were lower by 0.2 to 1.3 eV, and 14 higher by 0.2 to 1.0. So the fastest rate at 250 °C moved over a hundredfold on 17 of 75 faces. Both searches share their potentials and their rules for sites, and can miss the same path. These are calculated steps on ideal slabs, and no forecast of whether or where a film grows, even where the methods agree. A rule that we built on such steps called 22 of 50 published cases of selective deposition rightly (44%), where always saying “no selectivity” gets 25."], "members": [{"member": "AcOH [acetic acid]", "r²SCAN+rVV10": -0.85, "rev-vdW-DF2": -0.73, "optB88-vdW": -1.14, "HSE06-D3(BJ)": -0.88, "ωB97M-V": -0.96}, {"member": "BuPO₃H₂ [butylphosphonic acid]", "r²SCAN+rVV10": -0.79, "rev-vdW-DF2": -0.72, "optB88-vdW": -1.14, "HSE06-D3(BJ)": -0.8, "ωB97M-V": -0.91}, {"member": "EtOH [ethanol]", "r²SCAN+rVV10": -0.84, "rev-vdW-DF2": -0.78, "optB88-vdW": -1.2, "HSE06-D3(BJ)": -0.88, "ωB97M-V": -0.96}, {"member": "Hacac [acetylacetone (enol)]", "r²SCAN+rVV10": -0.79, "rev-vdW-DF2": -0.76, "optB88-vdW": -1.18, "HSE06-D3(BJ)": -0.84, "ωB97M-V": -0.91}, {"member": "SiMe₂(NMe₂)₂ [bis(dimethylamino)dimethylsilane]", "r²SCAN+rVV10": -0.69, "rev-vdW-DF2": -0.57, "optB88-vdW": -0.97, "HSE06-D3(BJ)": -0.76, "ωB97M-V": -0.83}, {"member": "SiMe₃(NMe₂) [(dimethylamino)trimethylsilane]", "r²SCAN+rVV10": -0.89, "rev-vdW-DF2": -0.81, "optB88-vdW": -1.29, "HSE06-D3(BJ)": -1.0, "ωB97M-V": -1.05}]}, {"quantity": "the energy of the fastest reaction's top on the full layer, from the reactants, in eV"}, {"quantity": "the whole precursor's adsorption energy on the layer with one molecule missing, in eV", "methods_and_checks": ["Plane-wave PAW DFT on slabs in the DFT code. Learned potentials proposed the structures, r²SCAN+rVV10 converged them, and any other method is a single point on those. Energies have no zero-point terms. Each member has the fastest of its searched reactions, by transition-state theory at 250 °C and 10 Pa, so the sort can change along the series. A product can fall back until its by-product leaves, or until a further step uses it up, which is assumed to take a second. An H atom that splits off an arriving molecule on a metal is assumed not to return. The layer is one packing in a small periodic cell, on an ideal slab, and a missing molecule repeats in every cell. A real layer has a range of gaps, and boundaries and dirt, and can spread aside to make room. A co-reactant can also change it, as by hydrolysing a silane's remaining ligands. So these numbers don't say whether a real film grows. No barrier in a layer has been checked against a measurement. Forty cases on layers were searched again, from another seed and with twice the effort. In r²SCAN+rVV10, 76 bound states moved by 0.06 eV on average (5% of the binding), and three were lower by 0.2 to 0.9 eV. 126 reactions' tops moved by 0.15 eV (13% of their mean distance from the gas's level): 12 were lower by 0.2 to 1.3 eV, and 14 higher by 0.2 to 1.0. So the fastest rate at 250 °C moved over a hundredfold on 17 of 75 faces. Both searches share their potentials and their rules for sites, and can miss the same path. These are calculated steps on ideal slabs, and no forecast of whether or where a film grows, even where the methods agree. A rule that we built on such steps called 22 of 50 published cases of selective deposition rightly (44%), where always saying “no selectivity” gets 25."], "members": [{"member": "AcOH [acetic acid]", "r²SCAN+rVV10": -1.13, "rev-vdW-DF2": -0.99, "optB88-vdW": -1.52, "HSE06-D3(BJ)": -1.2, "ωB97M-V": -1.31}, {"member": "BuPO₃H₂ [butylphosphonic acid]", "r²SCAN+rVV10": -0.92, "rev-vdW-DF2": -0.78, "optB88-vdW": -1.28, "HSE06-D3(BJ)": -0.88, "ωB97M-V": -1.07}, {"member": "EtOH [ethanol]", "r²SCAN+rVV10": -1.01, "rev-vdW-DF2": -0.89, "optB88-vdW": -1.38, "HSE06-D3(BJ)": -1.11, "ωB97M-V": -1.17}, {"member": "Hacac [acetylacetone (enol)]", "r²SCAN+rVV10": -1.08, "rev-vdW-DF2": -0.92, "optB88-vdW": -1.47, "HSE06-D3(BJ)": -1.1, "ωB97M-V": -1.25}, {"member": "SiMe₂(NMe₂)₂ [bis(dimethylamino)dimethylsilane]", "note": "It binds more strongly beyond a barrier to its entry.", "r²SCAN+rVV10": -1.25, "rev-vdW-DF2": -1.1, "optB88-vdW": -1.63, "HSE06-D3(BJ)": -1.36, "ωB97M-V": -1.41}, {"member": "SiMe₃(NMe₂) [(dimethylamino)trimethylsilane]", "r²SCAN+rVV10": -1.11, "rev-vdW-DF2": -0.99, "optB88-vdW": -1.51, "HSE06-D3(BJ)": -1.22, "ωB97M-V": -1.27}]}, {"quantity": "the energy of the fastest reaction's top on the layer with one molecule missing, from the reactants, in eV"}]}